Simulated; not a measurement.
{"formula": "Na2Sn(PO4)2", "space_group": "P-3", "property": "effective masses", "method": {"name": "r²SCAN without spin–orbit coupling or phonons, as the bare bands' conductivity masses, averaged over each edge's carriers at 300 K", "program": "The DFT code and BoltzTraP2 26.3.1", "known_error": "We have no test on bands as narrow as its holes', whose masses depend strongly on the functional, and whose real carriers often hop as small polarons, while in our tests the electrons' masses of 12 semiconductors were 8% off HSE06's."}, "notes": ["A carrier's mass is the harmonic mean over directions.", "The distance to the next band is the least at one k-point, among the states within 0.1 eV of the edge.", "The remaining notes are on the crystal's structure and ground state.", "The gap in r²SCAN is typically 20 to 30% too narrow, by our tests."], "values": {"electron_mass_mₑ": 0.64, "electron_masses_by_direction_mₑ": {"in the ab plane": 0.61, "along c": 0.72}, "electron_density_of_states_mass_mₑ": 0.63, "effective_density_of_conduction_states_at_300_K_per_cm3": 1.3e+19, "conduction_bottom_at": "Γ", "distance_to_the_next_conduction_band_eV": 2.1, "hole_mass_mₑ": 4.8, "hole_masses_by_direction_mₑ": {"in the ab plane": 5.9, "along c": 3.4}, "hole_density_of_states_mass_mₑ": 9.1, "effective_density_of_valence_states_at_300_K_per_cm3": 6.9e+20, "valence_top_at": "A", "distance_to_the_next_valence_band_eV": 0.0}, "structure": {"cell": {"a": 4.872, "c": 8.428}, "sites": [["Na", "2d", "1/3", "2/3", 0.3518], ["Sn", "1a", 0, 0, 0], ["P", "2d", "1/3", "2/3", 0.7934], ["O", "2d", "1/3", "2/3", 0.6151], ["O", "6g", 0.0446, 0.3567, 0.855]], "relaxed_in": "r²SCAN", "starting_structure": "a guess, made by putting other elements into another crystal's structure, and relaxing or resizing it with learned potentials"}, "ground_state": {"method": "r²SCAN", "program": "dft", "energy_above_hull_meV_per_atom": 0, "magnetic_order": "none"}, "notes_on_the_results": {"notes": ["Two bands meet at the valence top, to within 5 meV."]}, "run_times": {"this_property": ["r²SCAN single point with band energies (13 atoms, 75 k-points, bands at 68 k-points): 14 s on 4 vCPUs (Intel Xeon).", "r²SCAN single point with band energies, 4 runs (13 atoms, 75 k-points): from 6 s (bands at 320 k-points) to 13 s (bands at 192 k-points) on 16 vCPUs, summing to 36 s.", "BoltzTraP2, band interpolation and Boltzmann transport (13 atoms, 5 bands, 516 irreducible k-points): 12 s on 4 vCPUs (AMD EPYC).", "Together these used 11 vCPU-minutes."]}}